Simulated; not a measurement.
{"film": "amorphous In–Ga–Zn oxide (In:Ga:Zn = 1:3:2)", "defect": "a doubly ionised oxygen vacancy", "series": "Oxygen vacancies in whole cells of amorphous In–Ga–Zn oxides, from film to film", "method": "Plane-wave PAW DFT in our DFT code, at the one k-point (¼, ¼, ¼) and at the film's own fixed lattice. r²SCAN found the structures, with the middle of a smooth cutoff at 330 eV in the searches and then at 540 eV. HSE06, DD-PBE0 and HISS are single points at those structures, at 510 eV. DD-PBE0 has 1/ε∞ = 0.294 of exact exchange, by the film's calculated ε∞, and HISS is a double range-separated hybrid. An even number of electrons was relaxed without spin, and then tested for a lower magnetic state in r²SCAN, but not in the hybrids. \"HSE06, relaxed\" has each structure converged again in HSE06. The search alone was at the k-point (½, ½, ½). A site is named by the metals about its O in the perfect film. A vacancy's site is the O's place that is left over when all O are matched to those by the least movement. The vacancy was relaxed at every O, and again with each near O halfway into it. Further starts came from a learned potential, which relaxed nine hard shakes at every O, and annealed the 16 lowest sites for 16 ps at up to 900 K. The neutral vacancy was relaxed at every O and about the lowest ionised forms, with metals drawn together, but had no anneal of its own, which may raise the level. A neutral form counts only if it keeps its electrons, though one that gives them to the conduction band may lie lower. A minimum or a hop wasn't kept if its atoms that move over 0.5 Å (16 or more, for a neutral form) form a chain across the cell, and so join their own images. A glass can relax for good when it's disturbed. So at low or limiting minima the defect was undone and the film relaxed, and any gain of over 0.05 eV was added back there, and at each minimum that is nearer to that film than to the first. That test can miss a gain, so a low site may still owe some of its depth to one. It can also find a gain that a form hadn't taken, which puts that form too high. A vacancy's O was put back in its own place and in other holes, 24 of them for the lowest sites. Hops between those minima were then tried in rounds, the likeliest to carry the flow first, by nudged elastic bands, and each saddle was converged and relaxed down both sides. It gets the lesser of their gains, and lies no lower than either. A converged elastic band also joins its own ends, at its top, and a low one that failed to was run longer, with twice the images. A band can step over a narrow saddle or a gain, or pass through a minimum or a hop that spans the cell, and so may join its ends too low. A minimum's chain across the cell was counted from the first film. But once the search had ended, up to two refused minima of charge +2 were tested further, if they lay over 0.05 eV under the lowest and had no chain as counted from a film that had relaxed for good. Each was kept if it stayed that low after more tests for a gain, and also after allowing for its change against plain vacancies in a cell four times as large. A gain that those tests found was also added back at any kept minimum that is nearer to its film than to every earlier one. The long-range barrier is the top of the lowest way that was found from a site to its own periodic image, over the cell's lowest site, without the zero-point energy. The diffusivity D is that of one defect in equilibrium on the whole periodic network, as the mean of three axes. The search aims at the lowest way in any direction, so D is often that of one channel, which repeats from cell to cell. Rates are from harmonic transition-state theory with quantum modes and no thermal expansion, times Skodje and Truhlar's tunnelling factor for a parabolic barrier. A prefactor is one saddle's rate divided by exp(−barrier/kT), so it includes the zero-point energy, which the barrier leaves out. Every method's rate has r²SCAN's prefactor, in which any other mode within 15 cm⁻¹ of zero counts as 15. The modes are the whole cell's, at the search's settings. A site's share of the time includes its vibrations' free energy, and a rate from the lowest site counts only for that site's share. Only the sites and saddles that matter most were converged at 540 eV, and have their own hybrids and modes. The rest keep the search's energies, moved as those moved on average, though a hybrid can reorder them by a few tenths of an eV. A linear fit of ours, of the hybrids' energies to interatomic distances, then picked any further minima of charge +2 that a hybrid might put under the lowest, and up to three of those were converged too. One was passed over if it lay in another relaxed film, or if its own or a neighbour's undoing showed a gain in r²SCAN, or by that fit one of over half its depth in a hybrid. No value is the fit's. It also picked saddles to converge, where their assumed heights made a hybrid's way across seem too low or too high. A step's free energy is never taken as lower than that of either end. Where unconverged minima more than halved D in that way, the weightiest were converged too. A missed hop would make D too low, and a missed deeper site too high. A real film also has rarer and deeper sites than one cell, and other defects that trap, so fewer defects should move more slowly there. A formation energy has the Fermi level at the same method's conduction edge, with the atoms at rest, counts O from ½O₂ and H from ½H₂, and has Kumagai and Oba's correction for a charge's images, as the mean over the cell's converged structures at that charge. The level is the Fermi level at which the lowest forms that were found at the two charges tie, wherever they lie in the cell. It's counted from that edge, so one in the gap is negative. D is the vacancy's, as the net flow of O that it carries, and not a tracer's. D at the edge is for the Fermi level at the conduction edge, if the ionised vacancy freely becomes the cell's lowest neutral one, which is assumed not to move. That one's hops would raise it, and a lower neutral form would lower it. It leaves out the charge +1, and the change in vibrations between those two. In, Ga and Zn count as bonded to O within 2.65, 2.35 and 2.5 Å, and to H within 2.45, 2.2 and 2.25. A bond to O is broken or made if it passes that by 0.15 Å on both sides.", "film's_making": "The film is modelled by 8 cubic, periodic and stoichiometric cells of 168 atoms, with no surface and no hydrogen of their own. A learned potential cooled each from a melt, at 10 K/ps from 1,900 to 700 K, at no pressure. r²SCAN relaxed the cells to zero pressure, though a cube keeps a shear stress of about 1 GPa, and aged them: it put a vacancy (neutral, and +2) or a proton at each O, or a hydride beside each metal atom, relaxed, undid that and relaxed again, and kept any form that was over 0.04 eV lower with no O–O or metal–metal bond. A wider search can still find lower ones. A sputtered or ALD film isn't made so, and its structure may differ.", "known_errors": "An ionised vacancy's change fills much of so small a cell, so one cell's figures are rough. In six cells of different compositions, r²SCAN's search went on with more starts at every O, about 65% more hops and a longer anneal at 1,000 K. That found a lower way across in three, by 0.10 to 0.32 eV, and moved the barrier by 0.13 eV (root mean square; 9%) and D at 300 °C by 0.9 of a decade. In 12 cells the lowest site and the two weightiest saddles were converged again in a cell eight times as large, in r²SCAN at the lower cutoff and with no new search. The heights of 19 saddles moved by 0.27 eV (root mean square; 19% of the mean barrier), and by up to 0.8, while 5 didn't converge. None of those cells was of lowered density. A minimum that is nearer to several relaxed films than to the first takes the greatest of their gains, which may be too much. At the search's own sites every method takes r²SCAN's gain, which the lowest has in about a third of the cells. Some of a site's depth in a hybrid may be a gain of the film's that r²SCAN lacks. The remaining tests were of single hops in such films. At the full cutoff and with opposite finite differences, 12 hops' r²SCAN prefactors moved by 0.08 of a decade (root mean square; 20%), but the harmonic approximation itself wasn't tested. At the same structures, 31 r²SCAN barriers differed in VASP by 0.05 eV (root mean square; 6%). Against the RPA at the same structures, 36 barriers of defects with H were on average 12% lower in r²SCAN, and 7 to 8% in HSE06 and DD-PBE0, while HISS's scattered by 12%. For 24 of bare vacancies, the root mean square difference was 5% in HSE06 and DD-PBE0, 10% in r²SCAN and 14% in HISS.", "lab_check": "We found no measured barrier or rate that is known to be this defect's, so these values are unchecked. Models of films' anneals and transistors' drift that were built on like calculations have missed their tests against measurements.", "cell": {"name": "cell 2", "atoms": "In12 Ga36 Zn24 O96", "side_Å": 12.81, "film's_density_g/cm³": 5.48, "defects_per_cm³": "5e+20"}, "search": "746 relaxations and 630 tried hops gave 572 minima and 358 saddles that were kept. Of those, 5 sites and 15 tops were converged at 540 eV and kept, which in r²SCAN at 300 °C have 99% of the defect's time and 96% of the resistance. The main ones are given.", "lowest_sites": [{"site": "O 121 (InGaZn)", "film's_change": {"furthest_move": "O by 1.17 Å", "move_over_0.5_Å": "5 O and 1 Ga", "bonds_broken": "1 In–O and 1 Ga–O", "bonds_made": "3 Ga–O and 1 Zn–O"}, "over_the_lowest_eV": {"r²SCAN": 0.0, "HSE06": 0.0, "DD-PBE0": 0.01, "HISS": 0.05, "HSE06, relaxed": 0.01}, "share_of_the_defect's_time_in_r²SCAN": {"100 °C": "49%", "400 °C": "34%"}, "notes": ["Here or in a minimum beside it the film itself has relaxed for good, for which 0.06 eV, from the search, was added to every method's energy."]}, {"site": "O 121 (InGaZn)", "film's_change": {"furthest_move": "O by 1.15 Å", "move_over_0.5_Å": "5 O and 1 Ga", "bonds_broken": "1 Ga–O", "bonds_made": "3 Ga–O and 1 Zn–O"}, "over_the_lowest_eV": {"r²SCAN": 0.02, "HSE06": 0.0, "DD-PBE0": 0.0, "HISS": 0.0, "HSE06, relaxed": 0.0}, "share_of_the_defect's_time_in_r²SCAN": {"100 °C": "50%", "400 °C": "54%"}, "notes": ["Here or in a minimum beside it the film itself has relaxed for good, for which 0.06 eV, from the search, was added to every method's energy."]}], "lowest_way_across_in_r²SCAN": {"steps": 12, "sites": "O 89 (InZn2), O 121 (InGaZn), O 127 (InGa2Zn), O 134 (In2Ga), O 122 (InGaZn), O 85 (GaZn3), O 87 (Ga2Zn2), O 144 (InGaZn), O 156 (InGa2), O 89 (InZn2)"}, "limiting_steps": [{"step": "O moves into the vacancy", "top": "a saddle", "sites": ["InZn2", "InGa2Zn"], "O_moves_Å": 2.27, "film's_change": {"furthest_move": "O by 2.59 Å", "move_over_0.5_Å": "9 O, 1 Zn, 2 Ga and 1 In", "bonds_broken": "2 In–O, 3 Ga–O and 4 Zn–O", "bonds_made": "2 In–O, 2 Ga–O and 5 Zn–O"}, "moving_O's_metals": "Ga at 1.80 Å (4 O), Ga at 1.87 Å (5 O), Zn at 1.99 Å (4 O)", "atoms_within_3.5_Å_of_the_moving_O_xyz": "O 0.00 0.00 0.00; Ga 1.28 -1.17 -0.48; Ga -0.01 1.79 0.56; Zn -1.85 -0.53 0.52; O -1.94 1.40 0.89; O 0.46 -2.55 0.46; O -0.08 2.76 -1.03; O 1.86 2.03 1.12; O 2.55 -0.36 -1.52; O 0.19 0.39 -3.16; In -0.99 -1.22 -2.80; O -0.67 -1.00 3.01; O -2.58 -1.36 -1.43; Zn -0.77 -2.73 1.91", "imaginary_wavenumber_cm⁻¹": 68, "over_the_lowest_site_eV": {"r²SCAN": 1.89, "HSE06": 1.87, "DD-PBE0": 1.89, "HISS": 1.94, "HSE06, relaxed": 1.86}, "prefactor_from_r²SCAN's_lowest_site_THz": {"100 °C": 91.0, "200 °C": 110.0, "300 °C": 120.0, "400 °C": 130.0}, "share_of_the_network's_resistance_in_r²SCAN": {"100 °C": "41%", "400 °C": "34%"}}, {"step": "O moves into the vacancy", "top": "a saddle", "sites": ["In2Ga2", "In2Ga"], "O_moves_Å": 1.56, "film's_change": {"furthest_move": "O by 1.56 Å", "move_over_0.5_Å": "2 O, 1 Zn, 1 Ga and 2 In", "bonds_broken": "1 In–O, 2 Ga–O and 3 Zn–O", "bonds_made": "3 In–O, 1 Ga–O and 1 Zn–O"}, "moving_O's_metals": "Ga at 1.98 Å (5 O), In at 2.10 Å (5 O)", "atoms_within_3.5_Å_of_the_moving_O_xyz": "O 0.00 0.00 0.00; Ga -0.90 -1.39 1.08; In 1.65 0.24 -1.29; Ga -0.73 1.66 1.59; Ga -1.19 -1.03 -1.96; O -0.61 -0.09 2.53; O -1.99 -1.76 -0.44; O -1.76 0.66 -2.27; O -2.45 1.60 0.79; O 0.47 -0.47 -2.97; O 0.38 -2.76 1.30; O 0.96 2.15 -2.17; O 2.52 -1.68 -1.19; Ga -2.65 1.67 -1.04; O 1.05 2.17 2.46", "imaginary_wavenumber_cm⁻¹": 156, "over_the_lowest_site_eV": {"r²SCAN": 1.97, "HSE06": 2.08, "DD-PBE0": 2.18, "HISS": 2.46, "HSE06, relaxed": 2.09}, "prefactor_from_r²SCAN's_lowest_site_THz": {"100 °C": 480.0, "200 °C": 380.0, "300 °C": 340.0, "400 °C": 310.0}, "share_of_the_network's_resistance_in_r²SCAN": {"100 °C": "13%", "400 °C": "26%"}}, {"step": "O moves into the vacancy", "top": "a saddle", "sites": ["In2Ga", "In2Ga2"], "O_moves_Å": 1.52, "film's_change": {"furthest_move": "O by 1.52 Å", "move_over_0.5_Å": "1 O, 1 Ga and 1 In", "bonds_broken": "2 In–O and 1 Ga–O", "bonds_made": "2 Ga–O"}, "moving_O's_metals": "Ga at 1.99 Å (5 O), In at 2.12 Å (5 O)", "atoms_within_3.5_Å_of_the_moving_O_xyz": "O 0.00 0.00 0.00; Ga -0.92 -1.39 1.08; In 1.67 0.27 -1.27; Ga -0.75 1.65 1.59; Ga -1.18 -0.92 -1.97; O -0.64 -0.10 2.54; O -2.02 -1.69 -0.45; O -1.62 0.81 -2.32; O -2.45 1.64 0.76; O 0.55 -0.43 -2.97; O 0.36 -2.76 1.32; O 0.99 2.24 -2.07; O 2.51 -1.67 -1.14; Ga -2.65 1.67 -1.08; O 1.01 2.15 2.49", "imaginary_wavenumber_cm⁻¹": 161, "over_the_lowest_site_eV": {"r²SCAN": 1.86, "HSE06": 1.97, "DD-PBE0": 2.06, "HISS": 2.31, "HSE06, relaxed": 1.99}, "prefactor_from_r²SCAN's_lowest_site_THz": {"100 °C": 16.0, "200 °C": 13.0, "300 °C": 12.0, "400 °C": 11.0}, "share_of_the_network's_resistance_in_r²SCAN": {"100 °C": "13%", "400 °C": "6%"}}, {"step": "the film rearranges about the defect", "top": "a saddle", "sites": ["InZn2"], "O_moves_Å": 1.31, "film's_change": {"furthest_move": "O by 1.31 Å", "move_over_0.5_Å": "2 O and 1 Zn", "bonds_broken": "1 In–O and 1 Ga–O", "bonds_made": "1 Zn–O"}, "moving_O's_metals": "Ga at 1.84 Å (5 O), Zn at 1.85 Å (4 O)", "atoms_within_3.5_Å_of_the_moving_O_xyz": "O 0.00 0.00 0.00; Ga -1.73 0.29 -0.53; Zn 1.64 -0.66 0.55; Ga -0.42 -2.30 -1.52; O -1.99 -1.40 -1.47; O -1.99 1.74 1.30; O 1.09 -2.17 1.74; O -1.71 1.39 -2.06; Zn 1.51 2.58 -0.80; O 1.10 -1.78 -2.40; O 2.29 1.42 -2.05; Ga -0.47 -1.96 2.76", "imaginary_wavenumber_cm⁻¹": 115, "over_the_lowest_site_eV": {"r²SCAN": 1.87, "HSE06": 1.85, "DD-PBE0": 1.85, "HISS": 1.88, "HSE06, relaxed": 1.85}, "prefactor_from_r²SCAN's_lowest_site_THz": {"100 °C": 6.3, "200 °C": 7.5, "300 °C": 8.3, "400 °C": 8.8}, "share_of_the_network's_resistance_in_r²SCAN": {"100 °C": "6%", "400 °C": "3%"}, "sets_the_barrier_in": ["r²SCAN"]}, {"step": "O moves into the vacancy", "top": "a saddle", "sites": ["InGaZn", "Ga2Zn2"], "O_moves_Å": 1.67, "film's_change": {"furthest_move": "O by 1.67 Å", "move_over_0.5_Å": "2 O and 1 Zn", "bonds_broken": "1 Ga–O", "bonds_made": "2 Zn–O"}, "moving_O's_metals": "Ga at 1.80 Å (4 O), Zn at 1.84 Å (4 O)", "atoms_within_3.5_Å_of_the_moving_O_xyz": "O 0.00 0.00 0.00; Ga 1.70 0.11 -0.59; Zn -1.57 0.56 0.79; Ga 0.18 -2.02 1.99; O 1.73 -2.08 1.05; O 1.78 1.70 -1.56; O -1.56 -2.09 1.38; Zn -1.47 0.28 -2.57; O 2.03 -1.33 -1.79; O -3.01 0.54 -0.68; O -0.58 -2.78 -1.50; O 3.21 0.20 0.57; O -1.57 2.54 1.61; Zn 2.38 0.98 2.24; Ga -1.82 -2.91 -0.20", "imaginary_wavenumber_cm⁻¹": 149, "over_the_lowest_site_eV": {"r²SCAN": 1.83, "HSE06": 1.95, "DD-PBE0": 2.02, "HISS": 2.23, "HSE06, relaxed": 1.95}, "prefactor_from_r²SCAN's_lowest_site_THz": {"100 °C": 3.0, "200 °C": 2.7, "300 °C": 2.5, "400 °C": 2.4}, "share_of_the_network's_resistance_in_r²SCAN": {"100 °C": "6%", "400 °C": "2%"}, "sets_the_barrier_in": ["HSE06", "DD-PBE0", "HSE06, relaxed"]}, {"step": "the film rearranges about the defect", "top": "a saddle", "sites": ["InGa2", "Ga2Zn"], "O_moves_Å": 1.16, "film's_change": {"furthest_move": "Ga by 1.28 Å", "move_over_0.5_Å": "1 Ga and 3 O", "bonds_broken": "1 Ga–O and 1 Zn–O", "bonds_made": "3 Ga–O and 1 Zn–O"}, "moving_O's_metals": "Ga at 1.89 Å (4 O), Zn at 1.98 Å (4 O), Ga at 2.11 Å (5 O)", "atoms_within_3.5_Å_of_the_moving_O_xyz": "O 0.00 0.00 0.00; Ga -1.24 -0.66 1.27; Zn -0.88 -0.70 -1.62; Ga 1.45 -1.38 0.66; O 1.78 -1.45 -1.27; O 0.06 -2.05 1.69; Ga 0.51 2.57 -0.67; O -2.65 0.13 -1.15; O 1.06 2.56 1.03; O 2.25 -0.17 2.02; O -1.60 0.53 2.60; Ga 2.53 1.49 1.30; O -1.77 -2.42 -1.32; O -2.75 -1.76 1.08", "imaginary_wavenumber_cm⁻¹": 92, "over_the_lowest_site_eV": {"r²SCAN": 2.17, "HSE06": 2.15, "DD-PBE0": 2.16, "HISS": 2.15, "HSE06, relaxed": 2.16}, "prefactor_from_r²SCAN's_lowest_site_THz": {"100 °C": 4.6, "200 °C": 5.7, "300 °C": 6.5, "400 °C": 7.0}, "share_of_the_network's_resistance_in_r²SCAN": {"100 °C": "0%", "400 °C": "0%"}, "sets_the_barrier_in": ["HISS"]}], "long-range_barrier_eV": {"r²SCAN": 1.87, "HSE06": 1.95, "DD-PBE0": 2.02, "HISS": 2.15, "HSE06, relaxed": 1.95}, "its_range_across_methods": {"eV": 0.28, "percent_of_their_mean": 14}, "that_barrier_plus_the_lowest_site's_formation_energy_eV": {"r²SCAN": 4.17, "HSE06": 4.49, "DD-PBE0": 5.55, "HISS": 5.67, "HSE06, relaxed": 4.54}, "plainly_relaxed_vacancies_over_the_lowest_site_in_r²SCAN_eV": {"least": 0.15, "median": 1.82}, "level_(+2/0)_between_the_lowest_forms,_from_the_conduction_edge_eV": {"r²SCAN": 0.28, "HSE06": 0.05, "DD-PBE0": -0.4, "HISS": -0.24, "HSE06, relaxed": 0.03}, "diffusivity": {"100 °C": {"log10_of_D_in_cm²/s": {"r²SCAN": -26.0, "HSE06": -27.3, "DD-PBE0": -28.4, "HISS": -30.7, "HSE06, relaxed": -27.4}, "range_in_decades": 4.7, "log10_of_D_at_the_edge": {"r²SCAN": -26.0, "HSE06": -27.3, "DD-PBE0": -39.1, "HISS": -36.9, "HSE06, relaxed": -27.4}}, "200 °C": {"log10_of_D_in_cm²/s": {"r²SCAN": -20.6, "HSE06": -21.7, "DD-PBE0": -22.5, "HISS": -24.4, "HSE06, relaxed": -21.7}, "range_in_decades": 3.8, "log10_of_D_at_the_edge": {"r²SCAN": -20.6, "HSE06": -21.7, "DD-PBE0": -30.9, "HISS": -29.3, "HSE06, relaxed": -21.8}}, "300 °C": {"log10_of_D_in_cm²/s": {"r²SCAN": -17.1, "HSE06": -18.0, "DD-PBE0": -18.7, "HISS": -20.3}, "range_in_decades": 3.2, "log10_of_D_at_the_edge": {"r²SCAN": -17.1}}, "400 °C": {"log10_of_D_in_cm²/s": {"r²SCAN": -14.7, "HSE06": -15.5, "DD-PBE0": -16.0, "HISS": -17.4, "HSE06, relaxed": -15.5}, "range_in_decades": 2.7, "log10_of_D_at_the_edge": {"r²SCAN": -14.7, "HSE06": -15.5, "DD-PBE0": -21.8, "HISS": -20.7, "HSE06, relaxed": -15.6}}}, "Arrhenius_fit_of_D": {"activation_energy_eV": {"r²SCAN": 1.88, "HSE06": 1.96, "DD-PBE0": 2.06, "HISS": 2.2, "HSE06, relaxed": 1.97}, "log10_of_D0_in_cm²/s": {"r²SCAN": -0.6, "HSE06": -0.8, "DD-PBE0": -0.6, "HISS": -0.9, "HSE06, relaxed": -0.7}}, "notes": ["In the search, the defect was undone at 57 minima of charge +2, and gains of up to 0.85 eV were added back at 32 of all 572.", "Of the minima that the fit picked, 1 was converged and kept."], "run_times": ["rough r²SCAN relaxations of a search, in our DFT code, 242 runs (168 atoms): 38 to 1,481 s each on 4 vCPUs (AMD EPYC, Intel Xeon).", "rough r²SCAN searches for saddles, from guesses or nudged elastic bands, with their descents, in our DFT code, 270 runs (167 atoms): 185 to 6,473 s each on 4 vCPUs (AMD EPYC, Intel Xeon).", "rough r²SCAN nudged elastic bands with twice the images, and their saddles and descents, in our DFT code, 2 runs (167 atoms): 850 to 1,580 s each on 8 vCPUs (AMD EPYC, Intel Xeon).", "rough r²SCAN relaxations of a search, in our DFT code, 6 runs (168 atoms): 164 to 516 s each on 8 vCPUs (AMD EPYC).", "r²SCAN relaxation and single point, in our DFT code, 5 runs (167 atoms): 157 to 415 s each on 8 vCPUs (AMD EPYC, Intel Xeon).", "single points in HSE06, DD-PBE0, HISS, with the search for lower states, in our DFT code, 7 runs (167 atoms): 1,146 to 3,120 s each on 16 vCPUs (Intel Xeon).", "HSE06 relaxation and single point, in our DFT code, 3 runs (167 atoms): 23 s each on one H100.", "the whole cell's rough r²SCAN force constants, by finite differences, in our DFT code, 12 runs (167 atoms): 6,164 to 23,702 s each on 4 vCPUs (AMD EPYC, Intel Xeon).", "HSE06 relaxation and single point, in our DFT code, 2 runs (167 atoms): 842 to 992 s each on 16 vCPUs (Intel Xeon).", "single points in HSE06, DD-PBE0, HISS, with the search for lower states, in our DFT code, 13 runs (167 atoms): 39 to 75 s each on one H100.", "r²SCAN saddle search and single point, in our DFT code, 15 runs (167 atoms): 175 to 564 s each on 8 vCPUs (AMD EPYC, Intel Xeon).", "HSE06 saddle search and single point, in our DFT code, 6 runs (167 atoms): 1,153 to 3,115 s each on 16 vCPUs (Intel Xeon).", "HSE06 saddle search and single point, in our DFT code, 9 runs (167 atoms): 30 to 70 s each on one H100.", "the whole cell's rough r²SCAN force constants, by finite differences, in our DFT code, 8 runs (167 atoms): 133 to 164 s each on one H100.", "the molecule O₂ in each method, in our DFT code (2 atoms): 68 s on one H200."]}